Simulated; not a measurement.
{"reaction": "NbBr5 + AlH3 → NbHBr4 + AlH2Br", "what": "Exchange of ligands in the gas: Br on Nb changes places with H on the Al of AlH3.", "about": "One reaction of two uncharged molecules in the gas. The first is a precursor for atomic layer or chemical vapour deposition, a fragment of one or the product of its earlier exchanges, and the other a co-reactant, etchant, by-product or radical that it may meet. Such reactions run where doses overlap, and are only analogues of those on a surface. The reaction was listed by rule, so the same pair may react faster in another way, and its molecules may never have been made. Each is taken as a monomer, though some, such as BH3 and many of Al's, dimerise. Formulas show which atoms are joined, and no multiple bonds.", "method": {"program": "PySCF 2.15.1, in Gaussian basis sets with density fitting. Elements beyond Kr have scalar-relativistic core potentials, and lighter ones no relativity.", "search": "The learned potential OrbMol-v2 searched each molecule's shapes, conformers and spins. It sought the path from random guesses with the bonds half made, and by drawing the free molecules together, and followed each saddle down on both sides. Isomers of one complex are taken to interconvert freely.", "structures": "The lowest few forms of each molecule and the lowest path's saddles were relaxed in ωB97X-D3(BJ), in def2-TZVP with def2-SVP on C and H. So were that path's intermediates, and the reactants' complex and the deepest one where the potential binds them by over 34 kJ/mol, in one whole spin. That functional also gave the harmonic vibrations (by finite differences), the dipoles, the Mayer bond orders and the Hirshfeld charges, whose free atoms are spherical, spin-restricted Hartree–Fock ones.", "energies": "Single points on those structures in def2-TZVPD, with no counterpoise correction. ωB97M-V is the main method, and each molecule has the spin that is lowest in it. Open shells are unrestricted, and so is a singlet saddle, pair's complex or molecule with a partly filled d shell, where ωB97X-D3(BJ) finds that lower. Those states were tested for stability only in that functional, from which the others start. The d⁰ molecules of Cr, Ru and Os were tested too, unless a doubt says otherwise, but are taken as open shells only where all four functionals prefer that by 8 kJ/mol or more, since exact exchange favours it. Other singlet molecules are restricted and untested. r²SCAN has no exact exchange, and usually puts barriers too low. Spin–orbit coupling is left out, but for the levels of free O, OH and halogen atoms, which are from separate first-order PBE0 runs in our DFT code.", "CCSD(T)": "On restricted Hartree–Fock orbitals with a frozen core, in def2-TZVPP, plus MP2's change on going to def2-QZVPP. It isn't extrapolated to a complete basis. Transition metals' outer s and p shells, and the d shells of Ga to Br and In to I, are correlated in these valence bases with no counterpoise correction, which overbinds their saddles and complexes (by up to 26 kJ/mol, or 39%, in a few tests in MP2).", "thermal_terms": "Ideal gases at 1 bar, of rigid rotors with unscaled harmonic vibrations, each in one conformer. The entropy of modes under about 100 cm⁻¹ is damped by Grimme's formula. All the methods share these terms.", "rates": "Transition-state theory from the free reactants over each saddle, with Eckart's tunnelling. That is in series with their meeting, as hard spheres 5 Å across, and with the products' parting, by detailed balance with such a meeting (or for a single product, with its falling apart at kT/h). They're forward rates, in the limit of high pressure, with any complex in a steady state. An error of 10 kJ/mol changes one eightfold at 300 °C. The shared entropies' error can be tenfold too, and isn't in the spread."}, "known_errors": ["Against measurements on small molecules, ωB97M-V missed three of our five marks. Its reaction enthalpies are off by 7 kJ/mol on average (8%) in 27 cases with no transition metal, which passed, and by 20 (24%) in 14 with one, which missed. Its 16 rates of abstraction are off threefold on average, which passed. Its 12 other rates are off twentyfold, and their changes between like cases by 106%, which missed. The worst are its only two of transition metals: Ti(NMe2)4 with NH3 is ten million times too slow, for no known reason, and Fe(CO)4 with H2, which changes spin, 20,000 times too fast. Its 20 activation energies are off by 7 kJ/mol (42%), which missed. In that order CCSD(T), which lacks that Ti case, is off by 6%, 16%, elevenfold, eightfold and 21%. Four more cases have no calculated rate. Nearly all the rates are of silanes and germanes, and none is of Mo, W, Ru, Rh or Ir, nor of an exchange between centres, a silylation, an addition to an oxo or a transfer of O.", "In 47 random cases with a rate, most of them small, a separate search from other random starts gave one over ten times higher in 1 (2%), by 300,000 times, and over ten times lower in 2.", "DFT refines only the potential's lowest saddle for a stage, unless that fails. "], "molecules": {"NbBr5": {"spin": "singlet", "reacting_bonds": ["Nb–Br 2.45 Å, order 1.16"], "charges_e": ["Nb +0.61"], "dipole_D": 0.01, "symmetry_number": 6}, "AlH3": {"spin": "singlet", "reacting_bonds": ["Al–H 1.59 Å, order 0.95"], "charges_e": ["Al +0.49"], "dipole_D": 0.0, "symmetry_number": 6}, "NbHBr4": {"spin": "singlet", "reacting_bonds": ["Nb–H 1.69 Å, order 0.94"], "charges_e": ["Nb +0.59"], "dipole_D": 0.37, "symmetry_number": 2}, "AlH2Br": {"spin": "singlet", "reacting_bonds": ["Al–Br 2.25 Å, order 1.18"], "charges_e": ["Al +0.49"], "dipole_D": 1.27, "symmetry_number": 2}}, "reaction_enthalpy_at_298_K_kJ_mol": {"ωB97M-V": -75.7, "PW6B95-D3(BJ)": -59.5, "PBE0-D3(BJ)": -64.2, "r²SCAN-D4": -59.5, "CCSD(T)": -65.7, "range": "16.2 kJ/mol, 25% of their mean size", "signs": "agree"}, "of_which_zero_point_kJ_mol": 7.2, "reaction_entropy_at_298_K_J_mol_K": 27.2, "ωB97M-V_reaction_free_energy_at_1_bar_kJ_mol": {"100 °C": -86.0, "200 °C": -88.9, "300 °C": -91.8, "400 °C": -94.6}, "paths": [{"whole_spin": "singlet", "tries": 64, "path": "The lowest found. A lower one may exist.", "stages": [{"no_barrier": "On the potential the free reactants can fall together into an intermediate with both the old and the new bonds with no barrier. ωB97X-D3(BJ) single points at 23 places on that approach, from +1 to -163 kJ/mol over those molecules in their lowest spins, show none over 4 kJ/mol, though one between two of them wouldn't show, and that functional and basis tend to bind more than ωB97M-V does."}, {"saddle_between": "an intermediate with both the old and the new bonds and the products' complex, by descents in DFT", "imaginary_mode_cm-1": "149i", "enthalpy_over_the_free_reactants_at_298_K_kJ_mol": {"ωB97M-V": -112.4, "PW6B95-D3(BJ)": -116.7, "PBE0-D3(BJ)": -115.1, "r²SCAN-D4": -103.9, "CCSD(T)": -110.5, "range": "12.8 kJ/mol, 11% of their mean size", "signs": "agree"}, "of_which_zero_point_kJ_mol": 12.8, "entropy_at_298_K_J_mol_K": -152.7, "parting": ["Nb–Br 2.78 Å, order 0.55", "Al–H 1.87 Å, order 0.23"], "forming": ["Nb–H 1.75 Å, order 0.69", "Al–Br 2.36 Å, order 0.75"], "other_bonds_between_the_two": ["Nb–Al 3.16 Å, order 0.23", "Br–Al 2.87 Å, order 0.22"], "charge_on_the_first_reactants_atoms_e": 0.09, "structure_Å": "Nb 0.00 0.00 0.00; Br 0.84 2.10 0.79; Br -0.90 -2.52 -0.78; Br -2.31 0.56 0.42; Br 2.12 -1.16 0.63; Br 0.23 0.17 -2.40; Al -0.09 -2.82 1.42; H -0.43 -0.98 1.39; H 1.04 -3.91 1.46; H -1.18 -2.73 2.56"}], "lowest_complexes_found": [{"what": "the products' complex", "enthalpy_over_the_free_reactants_at_298_K_kJ_mol": {"ωB97M-V": -188.6, "PW6B95-D3(BJ)": -180.6, "PBE0-D3(BJ)": -183.4, "r²SCAN-D4": -169.1, "range": "19.5 kJ/mol, 11% of their mean size", "signs": "agree"}, "entropy_at_298_K_J_mol_K": -139.0, "parting": ["Nb–Br 4.60 Å, order 0.02", "Al–H 2.32 Å, order 0.06"], "forming": ["Nb–H 1.72 Å, order 0.87", "Al–Br 2.26 Å, order 1.15"], "other_bonds_between_the_two": ["Nb–Al 2.97 Å, order 0.31", "Nb–H 1.84 Å, order 0.52", "Br–Al 2.38 Å, order 0.70"], "charge_on_the_first_reactants_atoms_e": 0.01}, {"what": "an intermediate with both the old and the new bonds", "enthalpy_over_the_free_reactants_at_298_K_kJ_mol": {"ωB97M-V": -132.9, "PW6B95-D3(BJ)": -138.8, "PBE0-D3(BJ)": -136.2, "r²SCAN-D4": -128.8, "range": "10.0 kJ/mol, 7% of their mean size", "signs": "agree"}, "entropy_at_298_K_J_mol_K": -147.7, "parting": ["Nb–Br 2.73 Å, order 0.59", "Al–H 1.72 Å, order 0.37"], "forming": ["Nb–H 1.85 Å, order 0.54", "Al–Br 2.38 Å, order 0.69"], "other_bonds_between_the_two": ["Nb–Al 3.11 Å, order 0.24"], "charge_on_the_first_reactants_atoms_e": 0.11}]}], "rates": {"°C": [100, 200, 300, 400], "log10_rate_constant_cm3_per_molecule_and_s": {"ωB97M-V": [-9.4, -9.3, -9.3, -9.3], "PW6B95-D3(BJ)": [-9.4, -9.3, -9.3, -9.3], "PBE0-D3(BJ)": [-9.4, -9.3, -9.3, -9.3], "r²SCAN-D4": [-9.4, -9.3, -9.3, -9.3], "CCSD(T)": [-9.4, -9.3, -9.3, -9.3], "range": [0.0, 0.0, 0.0, 0.0]}, "ωB97M-V_log10_chance_per_collision": [0.0, 0.0, 0.0, 0.0], "ωB97M-V_limited_at_300_°C_by": "the reactants' meeting, so this is only a ceiling, and the need to line up can make the real rate far lower", "ωB97M-V_tunnelling_factor_at_the_highest_saddle": [1.0, 1.0, 1.0, 1.0]}, "doubts": ["Some of these results are doubtful; see the notes after them."], "notes_on_the_results": {"doubts": ["Its highest saddle lies below the free reactants in electronic energy, where transition-state theory overstates the rate."]}, "run_times": ["search over shapes, conformers and spins, with the learned potential OrbMol-v2, 4 runs (4 to 6 atoms): 13 to 20 s each on 4 vCPUs (AMD EPYC, Intel Xeon).", "ωB97X-D3(BJ) relaxations and vibrations, and single points in four functionals, in PySCF, 2 runs (6 atoms): 526 to 955 s each on 8 vCPUs (AMD EPYC, Intel Xeon).", "ωB97X-D3(BJ) relaxations and vibrations, and single points in four functionals, in PySCF, 2 runs (4 atoms): 15 to 61 s each on 4 vCPUs (AMD EPYC).", "search for a reaction's path, with the learned potential OrbMol-v2 (10 atoms): 214 s on 16 vCPUs (AMD EPYC).", "ωB97X-D3(BJ) single points along a path, in PySCF (10 atoms): 526 s on 16 vCPUs (AMD EPYC).", "ωB97X-D3(BJ) saddle search and vibrations, and single points in four functionals, in PySCF (10 atoms): 3,047 s on 16 vCPUs (AMD EPYC).", "ωB97X-D3(BJ) relaxation of a complex, its vibrations, and single points in four functionals, in PySCF, 2 runs (10 atoms): 1,508 to 2,250 s each on 16 vCPUs (AMD EPYC).", "CCSD(T) in a triple-zeta basis, and MP2 in that and a quadruple-zeta one, in PySCF, 2 runs (6 to 10 atoms): 1,318 to 3,982 s each on 32 vCPUs (AMD EPYC).", "CCSD(T) in a triple-zeta basis, and MP2 in that and a quadruple-zeta one, in PySCF, 2 runs (4 atoms): 7 to 25 s each on 4 vCPUs (AMD EPYC).", "CCSD(T) in a triple-zeta basis, and MP2 in that and a quadruple-zeta one, in PySCF (6 atoms): 1,187 s on 16 vCPUs (AMD EPYC)."]}